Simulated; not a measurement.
{"title": "Diffusion of F through Ni₂Al₃, as an interstitial", "series": ["F in intermetallic compounds, between the sites", "Light impurities in Ni₂Al₃, between the sites"], "method": "Plane-wave PAW DFT in VASP 6.6.1, in a neutral periodic cell of the ideal crystal, of fixed size, with no spin–orbit coupling. The supercells have no spin, though PBEsol tested the guest's main structures for a moment. The learned potentials PET-MAD-S 1.6 and PET-OMAD-S 1.0 proposed structures and shaped the optimiser's steps, and give none of the values. r²SCAN relaxed them with quicker settings: a coarse 2×2×2 k-mesh, a smearing of 0.2 eV, a cutoff of 400 eV, and softer PAW datasets, some with fewer semicore shells. Those also gave the guest's force constants, by central differences with the host held still. Its final energies are single points at 500 eV, with the recommended or harder datasets, on a 5×5×5 mesh in the coarse mesh's density (Harris's energy), extrapolated from a smearing of 0.1 eV to none. For those each structure was given any symmetry that it had within 0.1 Å, and stretched to those datasets' lattice, which was relaxed at 800 eV. r²SCAN+rVV10, PBEsol and RPBE gave single points at those structures on the coarse mesh, stretched to each one's own lattice (for r²SCAN+rVV10 only to first order, by the pressure), and take r²SCAN's correction for the mesh and its force constants. Each relaxed its own gases and elements.", "search": "Between them the potentials found 45 forms and tried 192 paths. r²SCAN's runs on those that could matter numbered 87 for single points, 1 for relaxations and 12 for searches for saddles. Each new saddle that converged was followed down to its ends. Twenty random cases were searched again, harder and from another seed but with the same potentials. They gave no path that was over 0.02 eV (1%) lower. The guest may push out a host atom that stays near, but the crystal has no other defect. In a real film, grain boundaries are often much faster than the lattice.", "definitions": "A migration barrier is the highest saddle of the lowest path found on which the guest can travel without end in those directions, over its lowest form. Directions are on the conventional cell's three axes. The diffusivity is a lone interstitial's, from harmonic transition-state theory for each hop found, summed over the crystal's network of them. It counts only the guest's own vibrations, and leaves out the host's, tunnelling, recrossing, expansion, melting and changes of phase. The theory fails where a barrier is under a few kT, and an error of 0.1 eV is 0.75 decades at 400 °C. The activation energy and D₀ are those of the tangent to ln D against 1/kT. The permeability is the interstitials' steady flux times a film's thickness, with 1 bar of each named gas on one side and no guest on the other. It assumes a dilute solution, surfaces in equilibrium with the gases, and that no compound of the guest forms, so under a reactive gas it's only a coefficient, to be scaled down to the guest's real activity. A relaxation volume is the defect's swelling of the crystal at a fixed shape: the rise in the cell's pressure times its volume, over the bulk modulus for an even scaling of the perfect crystal. A free crystal's can differ much where the crystal is anisotropic or its atoms shift under pressure, and a small one even in sign. The strain energy is roughly what the even swelling would release, and hasn't been taken off.", "known_errors": "We found no sound measurement for this sort of guest and host, so these values are unchecked. In tests, a still finer mesh moved barriers by up to 0.04 eV (3%) in eight cases, harder datasets at 600 eV by up to 0.01 eV (1%) in six, and a self-consistent density by as much in five. The fine mesh's own correction can be 0.2 eV (about 10%), so the path that the coarse one chose may not be quite the lowest. The cell's size wasn't tested. Relaxation volumes come from the coarse mesh, and were up to 12% off for five interstitials, and probably about 20% for copper's vacancy, though one doubtful test gave 50%. A hop that seemed to lie well under the highest had only one single point, which can miss its top.", "doubts": ["Some of these results are doubtful; see the notes after them."], "host": {"name": "Ni₂Al₃", "structure": "Ni₂Al₃ type", "space_group": "P-3m1 (164)", "r²SCAN lattice constants, Å": [4.002, 4.001, 4.866], "r²SCAN bulk modulus, under a uniform stretch with no relaxation, GPa": 145, "supercell": "90 sites, about 12 Å or more from their images", "formation energy, eV per atom": {"r²SCAN": -0.65, "r²SCAN+rVV10": -0.64, "PBEsol": -0.62, "RPBE": -0.6}, "r²SCAN mean Bader charges, e": {"Ni": -2.64, "Al": 1.76}}, "traps": "In r²SCAN, the Al vacancy binds this guest by 0.76 eV. That vacancy isn't a plain one: with the guest a host atom takes another element's site. In r²SCAN, the Ni vacancy binds this guest by 1.07 eV. Such traps lower the effective diffusivity, but not the steady permeation by interstitials.", "values": {"migration barrier within the (0 0 1) plane, eV": {"static": {"r²SCAN": 1.18, "r²SCAN+rVV10": 1.2, "PBEsol": 1.18, "RPBE": 1.11}, "with zero-point energies": {"r²SCAN": 1.16, "r²SCAN+rVV10": 1.19, "PBEsol": 1.17, "RPBE": 1.1}}, "migration barrier in all three dimensions, eV": {"static": {"r²SCAN": 3.5, "r²SCAN+rVV10": 3.55, "PBEsol": 3.31, "RPBE": 3.08}, "with zero-point energies": {"r²SCAN": 3.49, "r²SCAN+rVV10": 3.54, "PBEsol": 3.3, "RPBE": 3.06}}, "agreement": "r²SCAN, r²SCAN+rVV10, PBEsol and RPBE put the lowest static barrier from 1.11 to 1.20 eV, a spread of 8% of r²SCAN's value.", "diffusivity in the fastest direction": {"direction, in r²SCAN at 400 °C": "within the (0 0 1) plane", "log₁₀ D, with D in m²/s": {"100 °C": {"r²SCAN": -22.8, "r²SCAN+rVV10": -23.0, "PBEsol": -22.7, "RPBE": -21.7}, "400 °C": {"r²SCAN": -15.8, "r²SCAN+rVV10": -15.8, "PBEsol": -15.6, "RPBE": -15.1}, "800 °C": {"r²SCAN": -12.5, "r²SCAN+rVV10": -12.5, "PBEsol": -12.3, "RPBE": -12.0}}, "activation energy at 400 °C, eV": {"r²SCAN": 1.17, "r²SCAN+rVV10": 1.18, "PBEsol": 1.18, "RPBE": 1.1}, "log₁₀ D₀ at 400 °C, with D₀ in m²/s": {"r²SCAN": -7.0, "r²SCAN+rVV10": -7.0, "PBEsol": -6.7, "RPBE": -6.8}}, "diffusivity in the slowest direction": {"direction, in r²SCAN at 400 °C": "along [0 0 1]", "log₁₀ D, with D in m²/s": {"100 °C": {"r²SCAN": -52.8, "r²SCAN+rVV10": -53.5, "PBEsol": -50.2, "RPBE": -47.1}, "400 °C": {"r²SCAN": -31.7, "r²SCAN+rVV10": -32.1, "PBEsol": -30.3, "RPBE": -28.6}, "800 °C": {"r²SCAN": -22.0, "r²SCAN+rVV10": -22.3, "PBEsol": -21.2, "RPBE": -20.1}}, "activation energy at 400 °C, eV": {"r²SCAN": 3.49, "r²SCAN+rVV10": 3.54, "PBEsol": 3.3, "RPBE": 3.06}, "log₁₀ D₀ at 400 °C, with D₀ in m²/s": {"r²SCAN": -5.6, "r²SCAN+rVV10": -5.6, "PBEsol": -5.6, "RPBE": -5.7}}, "log₁₀ of the permeability in the fastest direction, in atoms m⁻¹ s⁻¹": {"under F₂": {"100 °C": {"r²SCAN": 36.9, "r²SCAN+rVV10": 37.9, "PBEsol": 34.2, "RPBE": 31.7}, "400 °C": {"r²SCAN": 28.5, "r²SCAN+rVV10": 29.1, "PBEsol": 27.1, "RPBE": 25.7}, "800 °C": {"r²SCAN": 24.7, "r²SCAN+rVV10": 25.0, "PBEsol": 23.9, "RPBE": 22.9}}, "under HF and H₂": {"100 °C": {"r²SCAN": -0.5, "r²SCAN+rVV10": 0.6, "PBEsol": -2.9, "RPBE": -4.0}, "400 °C": {"r²SCAN": 7.6, "r²SCAN+rVV10": 8.2, "PBEsol": 6.4, "RPBE": 5.8}, "800 °C": {"r²SCAN": 11.4, "r²SCAN+rVV10": 11.8, "PBEsol": 10.8, "RPBE": 10.3}}}}, "the lowest form, in r²SCAN": {"form": "The guest lies 1.16 Å from the nearest site, which is one of Ni. Site with no atom of its own within 0.7 Å: Ni (1.2 Å from the guest). An atom of Ni (3.2 Å from the guest) lies off the sites, or shares one.", "guest's nearest atoms' distances, Å": {"Al": [1.79, 1.85]}, "guest's Bader charge, e": -1.0, "guest's Bader volume, Å³": 11.9, "quanta of the guest's vibrations, meV": [13, 42, 57], "relaxation volume, Å³": 5.9, "strain energy of the fixed cell, eV": 0.01, "atoms around the guest (x y z from it, Å)": "Al 0.60 -0.35 -1.65; Al -1.60 0.93 -0.05; Al -1.44 -1.48 1.84; Al 0.56 1.98 1.84; Al 2.71 0.88 -0.03; Al 0.59 -2.79 -0.03; Ni -1.50 0.87 2.44; Ni -1.45 0.84 -2.52; Ni 2.64 -1.52 -0.85; Al 2.49 -1.44 1.70; Al 0.56 -0.32 3.31"}, "the highest saddle for travel in all three dimensions, in r²SCAN": {"on a hop in which": "an atom of Al moves 2.32 Å, an atom of Ni moves 2.28 Å and the guest moves 1.11 Å", "form": "The guest lies 1.3 Å from the nearest site, which is one of Ni. Sites with no atom of their own within 0.7 Å: Ni (1.3 Å from the guest), Al (3.6 Å from the guest). An atom of Ni (2.5 Å from the guest) lies off the sites, or shares one. An atom of Al (4.3 Å from the guest) lies off the sites, or shares one.", "guest's nearest atoms' distances, Å": {"Al": [1.76, 1.88]}, "guest's Bader charge, e": -1.01, "guest's Bader volume, Å³": 11.7, "quanta of the guest's vibrations, meV": [11, 36, 60], "relaxation volume, Å³": 15.0, "strain energy of the fixed cell, eV": 0.08, "atoms around the guest (x y z from it, Å)": "Al 0.76 -0.13 -1.58; Al -1.50 1.12 0.07; Ni 0.72 -0.17 2.40; Al 0.72 -2.62 0.09; Al -1.33 -1.27 2.02; Al 0.71 2.21 1.61; Ni -1.34 1.08 -2.41; Al 2.90 1.13 0.10; Ni -1.35 1.13 2.59; Ni 0.71 -2.40 -2.32; Ni -3.29 -0.10 1.10"}, "path": {"about": "These hops can be repeated without end, with any steps between forms that differ by under 0.35 Å, which are taken to have no barrier and aren't listed. Energies here are r²SCAN's with the quicker settings, which can be 0.1 eV or more off, over form A, which is the lowest. A form with no energy wasn't fully relaxed in DFT, and its shape may be a learned potential's. A is in none of these hops, so the barrier includes their forms' height over it, and reaching them from A may cost more.", "forms": {"A": {"energy, eV": 0.0, "form": "The guest lies 1.16 Å from the nearest site, which is one of Ni. Site with no atom of its own within 0.7 Å: Ni (1.2 Å from the guest). An atom of Ni (3.2 Å from the guest) lies off the sites, or shares one.", "guest's nearest atoms' distances, Å": {"Al": [1.79, 1.85]}}, "B": {"energy, eV": null, "form": "The guest lies 1.99 Å from the nearest site, which is one of Al.", "guest's nearest atoms' distances, Å": {"Al": [1.93, 2.37, 2.39, 2.42]}}, "C": {"energy, eV": null, "form": "The guest lies 1.9 Å from the nearest site, which is one of Al.", "guest's nearest atoms' distances, Å": {"Al": [1.95, 1.96, 2.52], "Ni": [2.52]}}, "D": {"energy, eV": null, "form": "The guest lies 1.48 Å from the nearest site, which is one of Al.", "guest's nearest atoms' distances, Å": {"Al": [1.81, 1.82], "Ni": [2.13]}}}, "hops": [{"from": "B", "to": "C", "in which": "the guest moves 0.73 Å", "top, eV": 1.21}, {"from": "C", "to": "D", "top, eV": null, "note": "No saddle was shown to join these forms. The path is a learned potential's or a straight one, which DFT checked only by single points."}, {"from": "D", "to": "D", "in which": "the guest moves 1.17 Å", "top, eV": 1.18}, {"from": "D", "to": "C", "top, eV": null, "note": "No saddle was shown to join these forms. The path is a learned potential's or a straight one, which DFT checked only by single points."}, {"from": "C", "to": "B", "in which": "the guest moves 0.73 Å", "top, eV": 1.21}]}, "notes_on_the_results": {"doubts": ["The hop that limits travel within the (0 0 1) plane has no final energy, so that barrier is rougher.", "At a limiting saddle it's mostly the host's atoms that move, so its prefactor assumes a quantum of 20 meV for them.", "The barrier rests on a hop that DFT checked only by single points, as no descent from a saddle confirmed it. No path was found without that hop."]}, "run_times": ["a perfect crystal, relaxed in r²SCAN in VASP, 4 runs (1 to 5 atoms): 50 to 690 s each on 32 vCPUs (AMD EPYC).", "a perfect crystal, relaxed in PBEsol in VASP, 3 runs (1 to 5 atoms): 27 to 239 s each on 32 vCPUs (AMD EPYC, Intel Xeon).", "a perfect crystal, relaxed in RPBE in VASP, 3 runs (1 to 5 atoms): 27 to 380 s each on 32 vCPUs (AMD EPYC).", "a perfect crystal, relaxed in r²SCAN+rVV10 in VASP, 3 runs (1 to 5 atoms): 52 to 560 s each on 32 vCPUs (AMD EPYC, Intel Xeon).", "a reference gas, relaxed in r²SCAN in VASP, with its vibrations, 3 runs (2 atoms): 197 to 355 s each on 16 vCPUs (AMD EPYC, Intel Xeon).", "a reference gas, relaxed in PBEsol in VASP, with its vibrations, 3 runs (2 atoms): 142 to 195 s each on 16 vCPUs (AMD EPYC, Intel Xeon).", "a reference gas, relaxed in RPBE in VASP, with its vibrations, 3 runs (2 atoms): 90 to 153 s each on 16 vCPUs (AMD EPYC).", "a reference gas, relaxed in r²SCAN+rVV10 in VASP, with its vibrations, 3 runs (2 atoms): 550 to 829 s each on 16 vCPUs (AMD EPYC).", "single points in r²SCAN and r²SCAN+rVV10 in VASP, with Bader charges by critic2, and r²SCAN's levels on the fine mesh, 7 runs (90 to 91 atoms): 1,713 to 5,880 s each on 32 vCPUs (AMD EPYC, Intel Xeon).", "a PBEsol single point in VASP, on the coarse mesh, 7 runs (90 to 91 atoms): 329 to 580 s each on 16 vCPUs (AMD EPYC, Intel Xeon).", "a RPBE single point in VASP, on the coarse mesh, 7 runs (90 to 91 atoms): 296 to 537 s each on 16 vCPUs (AMD EPYC, Intel Xeon).", "a search for forms and paths with the learned potential PET-MAD-S 1.6, which only proposes structures (91 atoms): 1,291 s on 8 vCPUs (Intel Xeon).", "a search for forms and paths with the learned potential PET-OMAD-S 1.0, which only proposes structures (91 atoms): 1,558 s on 8 vCPUs (AMD EPYC).", "the choice of the next runs, with any further paths from the learned potential PET-MAD-S 1.6, 12 runs: 3 to 598 s each on 4 vCPUs (AMD EPYC, Intel Xeon).", "a r²SCAN single point in VASP, to screen a proposed structure, 87 runs (91 atoms): 351 to 1,393 s each on 16 vCPUs (AMD EPYC, Intel Xeon).", "a r²SCAN relaxation in VASP, with the guest's force constants (91 atoms): 1,161 s on 32 vCPUs (Intel Xeon).", "a r²SCAN search for a saddle in VASP, with the guest's force constants and a descent to its ends, 11 runs (91 atoms): 953 to 6,751 s each on 32 vCPUs (AMD EPYC, Intel Xeon).", "a r²SCAN search for a saddle in VASP, from an elastic band, with the guest's force constants and a descent to its ends (91 atoms): 2,645 s on 32 vCPUs (AMD EPYC).", "PBEsol single points in VASP, with and without spin, 2 runs (91 atoms): 1,015 to 1,351 s each on 16 vCPUs (AMD EPYC, Intel Xeon)."]}